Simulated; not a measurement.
{"formula": "Y3SbS", "space_group": "Cmcm", "property": "Bader charges", "method": {"name": "r²SCAN+rVV10, with Bader's analysis of the density", "program": "our DFT code", "known_error": "In our tests on over 100 crystals, our DFT code's and VASP's mean charges of an element differed by 0.01 e in the median, and by about 0.3 e at most, in perchlorates, where our DFT code's match a calculation with all the electrons."}, "notes": ["A Bader charge is not an oxidation state: in a salt it's usually smaller, and in an alloy it also counts how the atoms share the space.", "Our own script averages the atoms' charges, and gives any maximum of the density on a bond between two like atoms of a non-metal or metalloid to those atoms.", "Electrons between the atoms, as in an electride, count as an atom's unless the density has a maximum there.", "The values leave out spin–orbit coupling."], "caution": "The crystal's structure or ground state is in some doubt; see the notes after the results.", "values": {"mean_charges_e": {"Y": 1.36, "Sb": -2.17, "S": -1.92}, "mean_basin_volumes_Å3": {"Y": 19.5, "Sb": 42.0, "S": 27.3}}, "structure": {"cell": {"a": 4.118, "b": 12.507, "c": 9.932}, "sites": [["Y", "4c", 0, 0.0687, 0.25], ["Y", "8f", 0, 0.3626, 0.0533], ["Sb", "4c", 0, 0.7519, 0.25], ["S", "4a", 0, 0, 0]], "relaxed_in": "r²SCAN+rVV10", "starting_structure": "a guess, made by putting other elements into another crystal's structure, and relaxing or resizing it with learned potentials"}, "ground_state": {"method": "r²SCAN+rVV10", "program": "our DFT code", "energy_above_hull_meV_per_atom": 0, "magnetic_order": "ferromagnetic", "kind_of_order_is_decided_in_this_method": false}, "notes_on_the_results": {"notes": ["The remaining notes are on the crystal's structure and ground state.", "Learned potentials relaxed some other structures of this formula and put them higher, and DFT didn't calculate them, so one may still be lower.", "The magnetic order is undecided, since the lowest states are too close to rank with confidence. DFT often gives a metal weak moments that the real one lacks, so this one's may not be real."]}, "run_times": {"this_property": ["Our DFT code, r²SCAN+rVV10 single point with Bader charges (10 atoms, 400 k-points, spin-polarised): 67 s on 16 vCPUs (AMD EPYC)."]}}